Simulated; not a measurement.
{"material": "P4mm BaTiO₃(210) on Pnma SnS(100)", "family": "junctions of semiconductors and insulators", "design": {"substrate": "SnS", "film": "BaTiO3", "fit": 1}, "method": "One abrupt interface between two stoichiometric slabs in vacuum, at 0 K, with the film strained to the substrate. The bulk runs that line the slabs up are on that build too, but HSE06's edges are from an earlier one, and keep the places that they have there against the middle of r²SCAN+rVV10's gap. Indices are on the axes of each space group's standard setting. Each crystal was relaxed beforehand in r²SCAN+rVV10 in VASP. The learned potential PET-MAD ranked its faces and endings, and with D3 chose the arrangement, and but for magnetic metals and some other magnets set the film's thinning and inner displacements and each slab's far face, which DFT at first holds as they are. On earlier builds of our DFT code (PAW, 480 eV, dipole correction), r²SCAN+rVV10 first relaxed up to 6 Å on each side of the interface, and the same atoms of each slab alone, for up to three pairs of endings. The reported pair is the one that then had the highest work of separation less the cost of its two cuts, which is the potential's less what the bare slabs gain in DFT. Our DFT code's own optimiser moved every atom of the film, in the joined cell and alone, and the substrate's outer layers in the joined cell. The bare substrate stayed as it was. Band edges are those of the unstrained bulk crystals in HSE06, plus any spin–orbit shift, lined up by the atoms' potentials in each slab's middle, and followed to the interface along any field there. The spin–orbit shifts of SnS and BaTiO₃ are from r²SCAN in VASP.", "check_against_measurements": {"summary": "The valence offsets were compared with published measurements on 103 pairs, whatever face was measured, and the conduction offsets on 40, many of them derived from measured gaps. They were 0.91 and 0.93 eV off (root mean square). Half of the valence offsets were within 0.38 eV, but 19 missed by over 1 eV, and the worst by 3.9 eV. Sorted afterwards, those with a face that is said to be made neutral by a partly filled plane, or with a warning of a field, did no better than predicting no change, and those with a gap of over 6 eV were about 1.2 eV off. The work and the dipole are unchecked. About a fifth of the library was added after this comparison: most of its magnets, ordered alloys and semimetals, every crystal of over 24 atoms, and those with Pr, Nd or a noble gas.", "properties": {"valence offset": {"bar": "missed, with a mean error in a change of 0.92 eV, against a bar of 0.35 and 1.76 for predicting no change", "least_change_taken_as_resolved": "0.95 eV"}, "conduction offset": {"bar": "missed, with a mean error in a change of 0.70 eV, against a bar of 0.35 and 1.42 for predicting no change", "least_change_taken_as_resolved": "0.95 eV"}}}, "warnings": ["Nothing tests how far the two crystals would react in time, or whether this interface could be grown. Other faces, endings or oxygen contents can give very different values."], "caution": "Some of these results are doubtful; see the notes after them.", "substrate": {"formula": "SnS", "space_group": "Pnma", "lattice_lengths_A": [11.164, 3.962, 4.426], "face": "(100)", "cells_in_the_ending": 1, "outer_planes_before_relaxing": "Sn, S at 0.3 Å, S at 2.6 Å, Sn at 2.9 Å", "on_the_relaxed_bare_face": "each element's outermost atom lies at a depth of 0.0 Å for Sn and 0.4 Å for S", "hse06_gap_eV": 1.13, "r2scan_rvv10_gap_without_spin_orbit_coupling_eV": 1.05, "spin_orbit_coupling_included": true, "bare_ionisation_energy_eV": 4.7, "bare_electron_affinity_eV": 3.57}, "film": {"formula": "BaTiO3", "space_group": "P4mm", "lattice_lengths_A": [3.976, 3.976, 4.038], "face": "(210)", "cells_in_the_ending": 1, "outer_planes_before_relaxing": "BaO, TiO₂ at 0.9 Å, BaO at 1.8 Å, TiO₂ at 2.7 Å", "on_the_relaxed_bare_face": "each element's outermost atom lies at a depth of 0.0 Å for O, 0.2 Å for Ba and 1.0 Å for Ti", "note": "The lattice lengths are the unstrained crystal's, and the bare levels the strained film's.", "hse06_gap_eV": 3.28, "r2scan_rvv10_gap_without_spin_orbit_coupling_eV": 2.21, "spin_orbit_coupling_included": true, "bare_ionisation_energy_eV": null, "bare_electron_affinity_eV": null}, "fit": "1 cell of BaTiO₃(210) on 2 of SnS(100), with [001] along [010], in 35.1 Å² and 87 atoms; the film is strained by −0.4% and −1.9% in the plane, and started at +1.2% along its normal", "values": {"valence_offset_eV": -2.59, "conduction_offset_eV": -0.44, "work_of_separation_J_per_m2": null, "shortest_distance_across_A": 2.15, "interface_dipole_eV": null, "alignment": "staggered (type II), with the lower conduction edge in BaTiO₃ and the higher valence edge in SnS"}, "standard_errors": {}, "definitions": {"valence_offset_eV": "The film's valence edge less the substrate's.", "conduction_offset_eV": "The film's conduction edge less the substrate's.", "work_of_separation_J_per_m2": "The energy to part the interface into two relaxed slabs, with the film still strained.", "shortest_distance_across_A": "The shortest distance between an atom of the substrate and one of the film.", "interface_dipole_eV": "How far joining raises the film's levels against the substrate's, from where a common vacuum level puts them."}, "search": ["SnS ends, before relaxing and in one cell of its face, in Sn, S at 0.3 Å, S at 2.6 Å, Sn at 2.9 Å", "BaTiO₃ ends, before relaxing and in one cell of its face, in BaO, TiO₂ at 0.9 Å, BaO at 1.8 Å, TiO₂ at 2.7 Å"], "other_endings": null, "bonding": "shortest distance across 2.15 Å (O–Sn, the film's atom first); contacts within 1.17 times their covalent radii and 0.7 Å of both atoms' shortest: O–Sn 2.9 per nm² at 2.15 Å, Ba–S 2.9 per nm² at 3.11 Å, Ba–Sn 5.7 per nm² at 3.66 Å", "structure": {"cell_A": [[3.962, 0.0, 0.0], [0.0, 8.852, 0.0], [0.0, 0.0, 56.0]], "symbols": "Sn S S Sn Sn S S Sn Sn S S Sn Sn S S Sn Sn S S Sn Sn S S Sn Sn S S Sn Sn S S Sn Ti O O Ba O Ti O O Ba O Ti O O Ba O Ti O O Ba O Ti O O Ba O Ti O O Ba O Ti O O Ba O Ti O O Ba O Ti O O Ba O Ti O O Ba O Ti O O Ba O", "substrate_atoms": 32, "positions_from_the_learned_potential_A": [[2.97, 3.97, 7.29], [0.99, 2.23, 7.65], [2.96, 4.43, 9.85], [0.98, 1.74, 10.2], [2.97, 2.77, 12.9], [0.99, 0.07, 13.25], [2.97, 2.28, 15.49], [0.99, 0.56, 15.84], [2.97, 3.87, 18.48], [0.99, 2.14, 18.83], [2.97, 4.36, 21.07], [0.99, 1.66, 21.42], [2.98, 2.94, 23.97], [1.0, 8.8, 24.38], [2.98, 2.24, 26.52], [1.0, 0.51, 26.8], [2.97, 8.39, 7.29], [0.99, 6.66, 7.65], [2.96, 0.01, 9.85], [0.98, 6.16, 10.2], [2.97, 7.2, 12.9], [0.99, 4.5, 13.25], [2.97, 6.71, 15.49], [0.99, 4.98, 15.84], [2.97, 8.3, 18.48], [0.99, 6.57, 18.83], [2.97, 8.78, 21.07], [0.99, 6.08, 21.42], [2.99, 6.99, 24.18], [1.0, 4.58, 24.38], [2.98, 6.88, 26.81], [1.01, 5.32, 27.58], [0.97, 7.59, 48.27], [3.02, 7.87, 48.71], [0.99, 3.2, 48.25], [2.96, 1.65, 47.59], [1.0, 6.04, 47.51], [0.95, 4.14, 46.8], [3.0, 4.23, 46.56], [1.0, 8.67, 46.85], [2.96, 6.83, 45.63], [1.02, 2.44, 45.69], [0.91, 0.78, 44.72], [3.02, 0.71, 44.88], [1.0, 5.22, 44.72], [2.94, 3.43, 43.96], [1.02, 7.88, 43.95], [0.91, 5.97, 42.99], [3.01, 6.05, 43.01], [1.0, 1.63, 43.0], [2.94, 8.67, 42.1], [1.0, 4.3, 42.13], [0.91, 2.43, 41.19], [3.01, 2.51, 41.21], [1.0, 6.94, 41.2], [2.94, 5.13, 40.3], [1.0, 0.76, 40.33], [0.91, 7.74, 39.39], [3.01, 7.82, 39.41], [1.0, 3.4, 39.4], [2.94, 1.59, 38.5], [1.0, 6.07, 38.53], [0.91, 4.2, 37.59], [3.01, 4.28, 37.61], [1.0, 8.71, 37.6], [2.94, 6.9, 36.7], [1.0, 2.53, 36.73], [0.91, 0.66, 35.79], [3.01, 0.74, 35.81], [1.0, 5.17, 35.8], [2.94, 3.33, 34.91], [1.0, 7.8, 34.9], [0.91, 5.96, 34.07], [3.01, 6.04, 33.97], [1.0, 1.58, 34.05], [2.95, 8.73, 33.15], [1.01, 4.3, 33.12], [0.95, 2.55, 32.18], [3.0, 2.52, 32.25], [0.99, 6.94, 32.18], [2.95, 5.15, 31.16], [1.01, 0.78, 31.22], [0.93, 7.77, 30.57], [3.01, 7.99, 30.4], [1.0, 3.35, 30.52], [2.97, 1.73, 29.62], [1.02, 6.3, 29.47]], "relaxed_positions_A": [[2.97, 3.97, 7.29], [0.99, 2.23, 7.65], [2.96, 4.43, 9.85], [0.98, 1.74, 10.2], [2.97, 2.77, 12.9], [0.99, 0.07, 13.25], [2.97, 2.28, 15.49], [0.99, 0.56, 15.84], [2.97, 3.87, 18.48], [0.99, 2.14, 18.83], [2.97, 4.36, 21.07], [0.99, 1.66, 21.42], [2.97, 2.98, 23.94], [1.0, 8.79, 24.41], [2.98, 2.22, 26.5], [0.99, 0.51, 26.82], [2.97, 8.39, 7.29], [0.99, 6.66, 7.65], [2.96, 0.01, 9.85], [0.98, 6.16, 10.2], [2.97, 7.2, 12.9], [0.99, 4.5, 13.25], [2.97, 6.71, 15.49], [0.99, 4.98, 15.84], [2.97, 8.3, 18.48], [0.99, 6.57, 18.83], [2.97, 8.78, 21.07], [0.99, 6.08, 21.42], [2.98, 6.99, 24.14], [0.99, 4.6, 24.47], [2.98, 6.88, 26.78], [1.0, 5.34, 27.58], [0.96, 7.57, 48.3], [3.04, 7.85, 48.73], [0.99, 3.19, 48.26], [2.97, 1.63, 47.56], [0.99, 6.03, 47.5], [0.98, 4.13, 46.82], [2.98, 4.23, 46.54], [1.01, 8.65, 46.89], [2.96, 6.86, 45.65], [1.0, 2.45, 45.69], [0.95, 0.82, 44.68], [3.0, 0.71, 44.87], [0.99, 5.23, 44.67], [2.96, 3.45, 43.93], [1.0, 7.86, 43.93], [0.96, 6.05, 43.03], [2.99, 6.12, 42.94], [0.99, 1.64, 43.03], [2.95, 8.73, 42.06], [1.01, 4.32, 42.06], [0.91, 2.59, 41.11], [3.01, 2.57, 41.19], [1.0, 7.04, 41.12], [2.95, 5.25, 40.3], [1.01, 0.84, 40.29], [0.93, 7.86, 39.4], [3.0, 7.91, 39.36], [1.0, 3.47, 39.39], [2.94, 1.66, 38.46], [1.0, 6.13, 38.47], [0.91, 4.33, 37.59], [3.01, 4.37, 37.59], [1.0, 8.8, 37.57], [2.94, 7.03, 36.7], [1.0, 2.63, 36.71], [0.93, 0.79, 35.76], [3.0, 0.83, 35.8], [0.99, 5.27, 35.76], [2.95, 3.45, 34.88], [1.0, 7.91, 34.88], [0.91, 6.08, 34.05], [3.01, 6.16, 33.95], [1.0, 1.7, 34.04], [2.95, 8.84, 33.11], [1.01, 4.42, 33.1], [0.97, 2.66, 32.15], [2.99, 2.63, 32.23], [0.99, 7.06, 32.14], [2.95, 5.28, 31.16], [1.01, 0.91, 31.21], [0.94, 7.88, 30.52], [3.0, 8.12, 30.37], [0.99, 3.48, 30.51], [2.97, 1.86, 29.59], [1.02, 6.41, 29.44]], "largest_force_eV_per_A": 0.013}, "notes_on_the_results": {"warnings": ["The film is thin, and has vacuum above it, so one under an electrode could keep more polarisation. Where the cell is wide enough, it may have lost its field by splitting into columns that are polarised in opposite directions, in a pattern that depends on the cell and can differ between the joined cell and the film alone. The comparison with measurements had nearly rigid films, and doesn't test a freed one.", "The pairs of endings were ranked with nearly rigid films, and another could come first if its film were freed too. The standard errors don't allow for that, or for a tie.", "The comparison with measurements had no search of the whole zone, and took every spin–orbit shift from r²SCAN, so it doesn't test how the edges of SnS are found here.", "Only the first pair of endings had its film freed, so the others' values aren't given."], "why_null": "Values of bare_ionisation_energy_eV, bare_electron_affinity_eV, work_of_separation_J_per_m2, interface_dipole_eV and other_endings that aren't known to be sound are left out."}, "run_times": ["structure search with the learned potential PET-MAD and D3 (87 atoms): 329 s on 16 vCPUs (AMD EPYC).", "r²SCAN+rVV10 potentials and edges of a bulk crystal in our DFT code, 2 runs (5 to 8 atoms): 7 to 8 s each on 16 vCPUs (Intel Xeon).", "HSE06 band edges of a bulk crystal in our DFT code, 2 runs (5 to 8 atoms): 14 to 20 s each on 16 vCPUs (Intel Xeon).", "r²SCAN+rVV10 relaxation of a slab in our DFT code, 5 runs (32 to 87 atoms): 33 to 520 s each on 16 vCPUs (AMD EPYC, Intel Xeon).", "r²SCAN+rVV10 single point of a slab in our DFT code, 5 runs (32 to 87 atoms): 47 to 356 s each on 16 vCPUs (Intel Xeon).", "r²SCAN+rVV10 single point of a slab in our DFT code, 2 runs (87 atoms): 179 to 437 s each on 16 vCPUs (Intel Xeon).", "r²SCAN+rVV10 single point of a slab in our DFT code, 3 runs (32 to 55 atoms): 48 to 120 s each on 8 vCPUs (AMD EPYC, Intel Xeon).", "potentials and band edges of a bulk crystal in our DFT code, in r²SCAN+rVV10, 2 runs (5 to 8 atoms): 3 to 9 s each on 16 vCPUs (AMD EPYC).", "r²SCAN+rVV10 relaxation of a slab in our DFT code, by its own optimiser (87 atoms): 134 s on 32 vCPUs (Intel Xeon).", "r²SCAN+rVV10 relaxation of a slab in our DFT code, by its own optimiser (55 atoms): 41 s on 16 vCPUs (AMD EPYC).", "HSE06 band edges of SnS, at listed points and over the zone, in our DFT code (8 atoms): 13 s on 16 vCPUs (AMD EPYC).", "HSE06 band edges of BaTiO₃, at listed points and over the zone, in our DFT code (5 atoms): 11 s on 16 vCPUs (AMD EPYC)."]}